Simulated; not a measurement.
{"material": "amorphous Ge₃₁As₁₄Si₁₄Se₃₂.₈S₈.₂", "family": "chalcogenide glasses", "design": {"Ge": 31, "As": 14, "Sb": 0, "Si": 14, "Ga": 0, "chalcogens": {"Se": 80, "S": 20}}, "nominal_atomic_percent": {"Ge": 31, "As": 14, "Si": 14, "Se": 32.8, "S": 8.2}, "method": "One small cell of this glass, which a learned potential quenched from the melt. r²SCAN-D3 in the DFT code relaxed the atoms without spin, in a cell whose volume the potential had set, and HSE06 was run on the result. A gap lies between a cell's highest filled and lowest empty levels at Γ. The gap without tail states leaves about four orbitals per hundred atoms out of each band. The formation energy is from the elements' crystals, with no correction. The quench is many orders of magnitude faster than any real melt's, and the glass has no hydrogen or pores, so a deposited film may be denser or lighter. This composition may crystallise or unmix when it is really melted. In tests r²SCAN-D3 lowered the potential's resting cells by 20 to 75 meV/atom, so the potential's structures are approximate.", "check_against_measurements": "None of these values has been checked against measurements.", "atoms_in_the_cell": {"As": 12, "Ge": 25, "S": 7, "Se": 26, "Si": 11}, "shows_crystalline_order": false, "formation_energy_ev_per_atom": -0.136, "r2scan_gap_ev": 0.877, "r2scan_gap_without_tail_states_ev": 1.557, "hse06_gap_ev": 1.228, "hse06_gap_without_tail_states_ev": 1.952, "relaxation": {"converged": true, "steps": 17, "energy_change_ev": -2.49, "largest_force_left_ev_per_angstrom": 0.054}, "structure_from_the_learned_potential": {"cubic_cell_side_angstrom": 12.986, "positions_angstrom": {"As": [[7.98, 0.398, 10.26], [6.872, 7.209, 11.921], [11.261, 10.6, 4.923], [9.267, 10.124, 3.551], [8.926, 0.932, 6.195], [8.644, 12.518, 3.078], [8.392, 0.018, 0.62], [10.76, 12.852, 7.436], [6.293, 11.819, 3.355], [12.969, 3.545, 12.667], [7.871, 2.862, 2.742], [4.78, 8.276, 11.276]], "Ge": [[3.843, 12.841, 7.622], [10.553, 2.848, 12.497], [2.591, 3.135, 2.513], [7.458, 4.754, 1.199], [5.422, 10.311, 10.072], [5.716, 5.019, 11.201], [4.474, 9.261, 0.515], [7.503, 1.546, 8.127], [9.297, 6.48, 1.255], [9.406, 9.201, 10.012], [6.152, 4.416, 6.079], [5.701, 11.387, 0.908], [10.501, 0.354, 9.986], [0.016, 3.898, 2.154], [10.194, 8.897, 1.544], [12.467, 1.496, 6.824], [1.701, 6.71, 6.254], [3.31, 0.411, 5.245], [8.614, 6.821, 10.17], [7.738, 11.04, 9.556], [10.364, 6.623, 11.991], [7.759, 11.188, 7.033], [0.163, 12.915, 10.118], [4.101, 5.807, 7.031], [4.139, 9.675, 7.957]], "S": [[4.031, 4.806, 12.889], [11.2, 9.492, 8.616], [4.485, 4.45, 3.273], [5.471, 11.162, 6.558], [2.211, 2.542, 4.918], [1.493, 7.956, 8.248], [12.607, 5.288, 9.481]], "Se": [[10.906, 9.039, 11.986], [1.307, 7.033, 11.776], [7.507, 6.043, 4.776], [5.188, 1.888, 7.761], [3.627, 1.066, 1.725], [10.654, 5.237, 2.885], [10.69, 0.312, 12.902], [11.485, 7.171, 5.834], [4.738, 7.639, 2.253], [7.428, 3.494, 12.158], [10.74, 2.728, 10.067], [5.467, 7.603, 7.785], [8.076, 4.0, 7.85], [11.69, 3.758, 6.601], [1.754, 8.727, 4.85], [1.201, 1.447, 8.498], [1.44, 12.128, 4.456], [7.87, 10.754, 12.977], [3.209, 4.867, 9.135], [12.479, 8.299, 2.118], [1.315, 10.764, 9.912], [4.543, 12.213, 11.352], [1.214, 0.425, 12.23], [2.235, 10.12, 0.594], [12.185, 1.699, 2.885], [8.268, 8.811, 6.687]], "Si": [[9.531, 3.248, 6.174], [5.199, 5.545, 1.465], [5.919, 2.917, 4.092], [4.966, 0.809, 3.565], [8.932, 4.386, 4.19], [2.367, 11.51, 11.778], [1.497, 6.321, 9.588], [12.519, 8.639, 4.359], [10.511, 9.101, 6.656], [12.515, 5.599, 11.606], [0.498, 1.205, 4.668]]}}, "structure_relaxed_by_dft": {"cubic_cell_side_angstrom": 12.986, "positions_angstrom": {"As": [[8.204, 0.256, 10.297], [6.609, 6.809, 11.64], [11.361, 10.664, 4.836], [9.314, 10.085, 3.537], [8.95, 1.086, 6.165], [8.54, 12.426, 3.092], [8.285, 12.984, 0.662], [10.814, 12.911, 7.207], [6.194, 11.709, 3.118], [12.599, 3.714, 0.067], [8.041, 2.954, 2.794], [4.688, 8.15, 11.014]], "Ge": [[3.944, 12.693, 7.687], [10.495, 2.724, 12.373], [2.66, 3.117, 2.379], [7.63, 4.829, 1.251], [5.162, 10.347, 9.838], [5.561, 4.607, 10.855], [4.4, 9.043, 0.281], [7.641, 1.545, 8.228], [9.409, 6.546, 1.286], [8.849, 9.16, 9.288], [6.07, 4.328, 6.151], [5.725, 11.078, 0.621], [10.617, 0.383, 9.628], [12.821, 4.167, 2.56], [10.31, 8.863, 1.637], [12.555, 1.583, 6.828], [1.505, 6.411, 6.412], [3.452, 0.428, 5.316], [8.615, 6.731, 10.051], [7.437, 11.197, 9.171], [10.343, 6.87, 11.946], [7.488, 11.373, 6.625], [0.138, 12.925, 10.199], [4.064, 5.871, 7.081], [3.763, 9.661, 7.732]], "S": [[4.119, 4.544, 12.748], [11.021, 9.76, 8.735], [4.59, 4.438, 3.144], [5.193, 11.052, 6.288], [2.379, 2.58, 4.867], [1.563, 7.753, 8.354], [12.807, 5.086, 9.696]], "Se": [[10.916, 9.222, 12.333], [1.392, 6.992, 11.951], [7.382, 6.072, 4.982], [5.315, 1.798, 7.865], [3.867, 1.131, 1.635], [10.618, 5.548, 3.188], [10.58, 0.443, 0.208], [11.408, 7.284, 6.034], [4.809, 7.537, 2.094], [8.279, 3.724, 12.188], [10.704, 2.725, 9.973], [5.384, 7.745, 7.662], [7.976, 4.027, 7.908], [11.762, 3.871, 6.679], [1.8, 8.428, 4.953], [1.179, 1.42, 8.594], [1.521, 12.198, 4.501], [7.931, 10.717, 12.798], [3.396, 4.804, 9.291], [12.522, 8.147, 2.281], [1.221, 10.779, 10.118], [4.558, 12.145, 11.54], [1.151, 0.539, 12.313], [2.273, 10.146, 0.757], [12.208, 1.784, 3.031], [8.309, 8.919, 6.78]], "Si": [[9.597, 3.393, 6.27], [5.32, 5.482, 1.195], [5.999, 2.956, 4.005], [5.031, 0.784, 3.534], [8.896, 4.517, 4.324], [2.28, 11.566, 11.983], [1.606, 6.239, 9.813], [12.565, 8.588, 4.497], [10.576, 9.316, 6.689], [12.466, 5.701, 11.735], [0.633, 1.286, 4.703]]}}, "run_times": ["a learned potential's quench at 0.5 K/ps in LAMMPS, 4 melts to a run, 4 runs (399 to 400 atoms): 8,954 to 9,007 s each on 4 vCPUs (AMD EPYC).", "a learned potential's quench of 6 small cells in LAMMPS (82 atoms): 192 s on 4 vCPUs (Intel Xeon).", "r²SCAN-D3 relaxation, 6 runs (76 to 82 atoms): 115 to 324 s each on 16 vCPUs (AMD EPYC, Intel Xeon).", "r²SCAN-D3 single point, 6 runs (76 to 82 atoms): 9 to 24 s each on 16 vCPUs (AMD EPYC, Intel Xeon).", "HSE06 single point, 6 runs (76 to 82 atoms): 29 to 40 s each on 16 vCPUs (AMD EPYC, Intel Xeon)."]}